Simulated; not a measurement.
{"material": "Fm-3m DyH₂(111) on R-3m RbLaO₂(0001)", "family": "metals on semiconductors and insulators", "design": {"substrate": "RbLaO2", "film": "DyH2", "fit": 1}, "method": "One abrupt interface between two stoichiometric slabs in vacuum, at 0 K, with the film strained to the substrate. Indices are on the axes of each space group's standard setting. Each crystal was relaxed beforehand in r²SCAN+rVV10 in VASP. The learned potential PET-MAD ranked its faces and endings, and with D3 chose the arrangement, and but for magnetic metals and some other magnets set the film's thinning and inner displacements and each slab's far face, which DFT holds as they are. r²SCAN+rVV10 in our DFT code (PAW, 480 eV, dipole correction) relaxed up to 6 Å on each side of the interface, and the same atoms of each slab alone, for up to three pairs of endings. The values are those of the pair with the highest work of separation less the cost of its two cuts, which is the potential's less what the bare slabs gain in DFT. Band edges are those of the unstrained bulk crystals in HSE06, plus any spin–orbit shift from r²SCAN in VASP, lined up by the atoms' potentials in each slab's middle, and followed to the interface along any field there.", "check_against_measurements": {"summary": "The barriers were compared with published measurements on 249 pairs, whatever face was measured and with a pair's two barriers related by its measured gap, and were 0.45 eV off for electrons and 0.53 for holes (root mean square), with the largest misses on wide gaps. Their differences between two substrates under one metal beat predicting none, though for electrons only narrowly without the gaps of over 5 eV, but those between two metals on one substrate didn't: they were 0.44 eV off against 0.38, though 70% of those measured at 0.2 eV or more had the right sign. The works were compared with those of 62 pairs, mostly from liquid drops on ceramics or glass and then raised by 28% (the median by which the solid metals' calculated surface energies exceed their liquids' measured surface tensions), and were 0.76 J/m² too high on average, most of all on nitrides, SiC and diamond, and their differences were worse than predicting none (1.04 against 0.54 J/m²). The dipole is unchecked. Where two metals' barriers were calculated to differ by 0.65 eV or more, the measured difference was typically a third of that, so a ranking of metals is the calculation's, and may not hold in real contacts. The 25 electron barriers that were calculated at 0.6 eV or less, with 1.5 eV or more for holes, were 0.5 eV too low on average. About a fifth of the library was added after this comparison: most of its magnets, ordered alloys and semimetals, every crystal of over 24 atoms, and those with Pr, Nd or a noble gas. Eleven electron barriers with those metals, seven of them Cr's, were then 0.77 eV off, or 0.43 without Cr on BN, which was 2.2 eV too low. Three more were stopped unfinished.", "properties": {"electron barrier": {"bar": "missed, with an error in a change of substrate of 0.63 eV, against a bar of 0.40 and 1.31 for predicting no change", "least_change_taken_as_resolved": "0.65 eV"}, "hole barrier": {"bar": "missed, with an error in a change of substrate of 0.80 eV, against a bar of 0.40 and 1.71 for predicting no change", "least_change_taken_as_resolved": "0.8 eV"}}, "failed": {"a barrier's change between two metals on one substrate": "an error of 0.44 eV, against a bar of 0.40 and 0.38 for predicting no change", "work of separation": "an error in a change of 1.04 J/m², against a bar of 0.45 and 0.54 for predicting no change"}}, "known_limit": "Against measurements of liquid metals on crystals with a gap, this method's works of separation did worse than predicting no change. They are those of ideal, clean faces, and can be many times the measured ones, above all on diamond, SiC and nitrides. Where our DFT code holds a lanthanide's 4f shell in the core, it uses pslibrary's PAW files with an added f projector. That projector was set by agreement with VASP, so a repeat in VASP isn't wholly independent. Our DFT code often warns that a k-mesh, which is shifted off Γ, lacks the crystal's symmetry. For 107 bulk crystals with that warning, the HSE06 gaps were within 0.1 eV of VASP's. Its effect on the slabs is untested.", "warnings": ["The 4f electrons of Dy are held in the core, as for a trivalent atom, by pslibrary's PAW files with an added f projector that was set by agreement with VASP.", "Nothing tests how far the two crystals would react in time, or whether this interface could be grown. Other faces, endings or oxygen contents can give very different values."], "caution": "Some of these results are doubtful; see the notes after them.", "substrate": {"formula": "RbLaO2", "space_group": "R-3m", "lattice_lengths_A": [3.722, 3.722, 19.47], "face": "(0001)", "cells_in_the_ending": 2, "outer_planes_before_relaxing": "Rb, O₂ at 2.1 Å", "on_the_relaxed_bare_face": "each element's outermost atom lies at a depth of 0.0 Å for Rb, 1.7 Å for O and 2.8 Å for La", "hse06_gap_eV": 4.75, "r2scan_rvv10_gap_without_spin_orbit_coupling_eV": 3.78, "spin_orbit_coupling_included": true, "bare_ionisation_energy_eV": 2.48, "bare_electron_affinity_eV": -2.27}, "film": {"formula": "DyH2", "space_group": "Fm-3m", "lattice_lengths_A": [5.168, 5.168, 5.168], "face": "(111)", "cells_in_the_ending": 1, "outer_planes_before_relaxing": "H, Dy at 0.7 Å, H at 1.5 Å, H at 3.0 Å", "on_the_relaxed_bare_face": "each element's outermost atom lies at a depth of 0.0 Å for H and 0.9 Å for Dy", "note": "The lattice lengths are the unstrained crystal's, and the bare levels the strained film's.", "bare_work_function_eV": 2.9}, "fit": "2 cells of DyH₂(111) on 2 of RbLaO₂(0001), with [10-1] along [11-20], in 24.0 Å² and 48 atoms; the film is strained by +1.9% and +1.9% in the plane and −0.5% along its normal", "values": {"electron_barrier_eV": 4.01, "hole_barrier_eV": 0.73, "work_of_separation_J_per_m2": 0.19, "shortest_distance_across_A": 3.4, "interface_dipole_eV": 1.15}, "standard_errors": {}, "definitions": {"electron_barrier_eV": "The substrate's conduction edge less the Fermi level.", "hole_barrier_eV": "The Fermi level less the substrate's valence edge.", "work_of_separation_J_per_m2": "The energy to part the interface into two relaxed slabs, with the film still strained.", "shortest_distance_across_A": "The shortest distance between an atom of the substrate and one of the film.", "interface_dipole_eV": "How far joining raises the film's levels against the substrate's, from where a common vacuum level puts them."}, "search": ["the learned potential PET-MAD, with D3's dispersion, relaxed 32 placings, and has a work of separation of 0.39 J/m² for this one", "RbLaO₂(0001) is made neutral by a partly filled outer plane, and ends, before relaxing and in 2 cells of its face, in Rb, O₂ at 2.1 Å", "DyH₂ ends, before relaxing and in one cell of its face, in H, Dy at 0.7 Å, H at 1.5 Å, H at 3.0 Å", "the potential has no spin, and was given Y in place of Dy"], "other_endings": [], "bonding": "shortest distance across 3.40 Å (H–Rb, the film's atom first); contacts within 1.17 times their covalent radii and 0.7 Å of both atoms' shortest: none", "structure": {"cell_A": [[-1.861, 3.224, 0.0], [-5.584, -3.224, 0.0], [0.0, 0.0, 46.08]], "symbols": "Rb O O La La O O Rb Rb O O La La O O Rb Rb O O La La O O Rb H Dy H H Dy H H Dy H H Dy H H Dy H H Dy H H Dy H H Dy H", "substrate_atoms": 24, "positions_from_the_learned_potential_A": [[-3.92, -0.11, 6.91], [-5.53, -1.04, 8.87], [-1.98, -1.14, 8.68], [-1.86, 1.08, 9.81], [-3.74, -2.16, 10.04], [-3.68, 0.02, 11.18], [-1.93, 3.18, 11.1], [-3.72, 2.15, 13.15], [-5.58, -1.07, 13.15], [-5.58, 1.07, 15.21], [-1.86, 1.07, 15.21], [-7.44, -0.0, 16.4], [-3.72, -0.0, 16.4], [-3.72, 2.15, 17.59], [-5.58, -1.07, 17.59], [-1.86, 1.07, 19.64], [-5.58, 1.07, 19.64], [-3.77, -0.02, 21.58], [-5.54, -3.19, 21.65], [-5.6, -1.08, 22.95], [-1.86, -1.07, 22.75], [-1.93, 1.04, 23.88], [-3.64, -2.09, 24.05], [-3.59, 0.09, 25.88], [-5.48, -3.15, 39.17], [-1.76, -1.0, 38.26], [-1.76, 1.15, 37.62], [-1.77, -1.0, 36.07], [-1.77, 1.15, 35.32], [-5.49, -3.15, 34.59], [-1.77, 1.15, 33.08], [-5.49, -3.15, 32.34], [-1.77, -1.0, 31.6], [-5.49, -3.15, 30.05], [-1.77, -1.0, 29.43], [-1.8, 1.13, 28.49], [-3.62, 0.07, 39.17], [-5.48, -1.0, 38.26], [-3.62, -2.07, 37.62], [-5.49, -1.0, 36.07], [-3.63, -2.08, 35.32], [-3.63, 0.07, 34.59], [-3.64, -2.08, 33.08], [-3.64, 0.07, 32.35], [-5.5, -1.0, 31.57], [-3.65, 0.07, 30.07], [-5.5, -1.01, 29.39], [-3.6, -2.06, 28.43]], "relaxed_positions_A": [[-3.92, -0.11, 6.91], [-5.53, -1.04, 8.87], [-1.98, -1.14, 8.68], [-1.86, 1.08, 9.81], [-3.74, -2.16, 10.04], [-3.68, 0.02, 11.18], [-1.93, 3.18, 11.1], [-3.72, 2.15, 13.15], [-5.58, -1.07, 13.15], [-5.58, 1.07, 15.21], [-1.86, 1.07, 15.21], [-7.44, 0.0, 16.4], [-3.72, 0.0, 16.4], [-3.72, 2.15, 17.59], [-5.58, -1.07, 17.59], [-1.86, 1.07, 19.64], [-5.58, 1.07, 19.64], [-3.78, -0.03, 21.63], [-5.52, -3.18, 21.73], [-5.6, -1.08, 23.0], [-1.86, -1.07, 22.75], [-1.94, 1.03, 23.93], [-3.61, -2.08, 24.13], [-3.56, 0.1, 25.83], [-5.5, -3.16, 39.13], [-1.77, -1.01, 38.23], [-1.78, 1.14, 37.58], [-1.78, -1.01, 36.04], [-1.79, 1.14, 35.29], [-5.51, -3.16, 34.56], [-1.77, 1.15, 33.07], [-5.5, -3.16, 32.33], [-1.78, -1.01, 31.62], [-5.49, -3.15, 30.05], [-1.77, -1.0, 29.48], [-1.79, 1.13, 28.55], [-3.64, 0.07, 39.13], [-5.5, -1.01, 38.23], [-3.64, -2.08, 37.58], [-5.51, -1.01, 36.04], [-3.65, -2.09, 35.29], [-3.65, 0.07, 34.56], [-3.64, -2.08, 33.07], [-3.65, 0.06, 32.33], [-5.5, -1.01, 31.6], [-3.64, 0.07, 30.06], [-5.49, -1.0, 29.44], [-3.6, -2.06, 28.51]], "largest_force_eV_per_A": 0.015}, "notes_on_the_results": {"warnings": ["Alone, the slab of RbLaO₂ has states deep in its gap, as a face that isn't fully reconstructed does. Its bare levels, the dipole and the work may therefore be far from a real surface's, and so may the line-up where the crystals hardly bond."]}, "run_times": ["structure search with the learned potential PET-MAD and D3 (48 atoms): 97 s on 16 vCPUs (Intel Xeon).", "r²SCAN+rVV10 potentials and edges of a bulk crystal in our DFT code (4 atoms): 8 s on 16 vCPUs (AMD EPYC).", "HSE06 band edges of a bulk crystal in our DFT code (4 atoms): 8 s on 16 vCPUs (AMD EPYC).", "r²SCAN+rVV10 relaxation of a slab in our DFT code, 3 runs (24 to 48 atoms): 52 to 172 s each on 16 vCPUs (AMD EPYC, Intel Xeon).", "r²SCAN+rVV10 single point of a slab in our DFT code, 3 runs (24 to 48 atoms): 25 to 305 s each on 16 vCPUs (Intel Xeon)."]}